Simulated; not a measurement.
{"formula": "CaLaPt8Ga2", "space_group": "P6/mmm", "property": "orbital make-up of the electronic states", "method": {"name": "r²SCAN, with Löwdin's projections of the states", "program": "our DFT code", "known_error": "In our tests on 61 crystals, our DFT code and VASP agreed within 0.05 eV on a centre and 1 point on a share nine times in ten, but another choice of orbitals often changes a share by 10 to 60% of itself, and typically moves a centre by 0.1 eV, or by 0.3 for an early metal's d and 0.7 for a metal's p."}, "notes": ["Our DFT code projects the states on free atoms' orbitals, made orthogonal by Löwdin's method, and our own script averages over energy, so counts and shares are approximate.", "A shell's centre is the mean energy of the middle 80% of its filled states, over all its element's atoms, and its marks are the means around their 10% and 90% points. Its count includes its share of the bonds, so a formally empty shell has one too.", "Energies are from the Fermi level, and states are counted down to −12 eV, or −17 for La 5d, Ga 4s and Ga 4p. A shell may have gaps between its marks, so its centre is a mean and needn't be a level. Weight in a distant band can pull a mark far out, and the centre too.", "Densities of states are of both spins, and are converged to about 5%, except beside narrow peaks and in dips. Those at the Fermi level are averaged over about 0.1 eV, so beside a steep edge they take in its tail.", "The rest of the states lies in shells that aren't named, such as most elements' outer s, or in no orbital, as between the atoms. Most metals' empty p shells aren't projected on, so their neighbours' counts and shares take in part of that weight.", "The empty d shell of Ca is projected on for the shares, and not for the counts.", "The d shells of Ca and La are wide enough to take in part of the neighbours' states, so their weight in the filled states and at the Fermi level can be too high.", "The f shell of La is empty in the free atom, so its count is mixed in from other states, and its weight in the filled states and at the Fermi level depends much on the projection.", "These states are calculated without spin–orbit coupling, which would split Pt 5d."], "values": {"filled_shells": {"La 5d": {"electrons_per_atom": 1.9, "centre_eV": -3.13, "lower_mark_eV": -5.8, "upper_mark_eV": -0.7}, "La 4f": {"electrons_per_atom": 0.2, "centre_eV": -2.03, "lower_mark_eV": -4.7, "upper_mark_eV": -0.4}, "Pt 5d": {"electrons_per_atom": 9.0, "centre_eV": -3.26, "lower_mark_eV": -5.5, "upper_mark_eV": -1.1}, "Ga 4s": {"electrons_per_atom": 1.2, "centre_eV": -7.51, "lower_mark_eV": -9.9, "upper_mark_eV": -2.3}, "Ga 4p": {"electrons_per_atom": 2.3, "centre_eV": -4.28, "lower_mark_eV": -7.7, "upper_mark_eV": -0.9}}, "states_at_the_fermi_level_per_eV_per_atom": 0.42, "mean_states_per_eV_per_atom_in_ranges_from_the_fermi_level": {"−1.5 to 0 eV": 0.78, "−0.3 to 0 eV": 0.5, "0 to 0.3 eV": 0.36, "0 to 1.5 eV": 0.36}, "shares_at_the_fermi_level_percent": {"Pt 5d": 56, "Ga 4p": 13, "La 5d": 7, "Ca 3d": 3, "Ga 4s": 2, "La 4f": 1, "the rest": 18}, "states_at_the_fermi_level_per_eV_per_atom_of_its_element": {"Ca 3d": 0.14, "La 5d": 0.34, "La 4f": 0.057, "Pt 5d": 0.35, "Ga 4s": 0.051, "Ga 4p": 0.33}}, "structure": {"cell": {"a": 5.497, "c": 8.367}, "sites": [["Ca", "1a", 0, 0, 0], ["La", "1b", 0, 0, 0.5], ["Pt", "2d", "1/3", "2/3", 0.5], ["Pt", "6i", 0.5, 0, 0.2332], ["Ga", "2c", "1/3", "2/3", 0]], "relaxed_in": "r²SCAN", "starting_structure": "a guess, made by putting other elements into another crystal's structure, and relaxing or resizing it with learned potentials"}, "ground_state": {"method": "r²SCAN", "program": "our DFT code", "energy_above_hull_meV_per_atom": 3, "magnetic_order": "none"}, "notes_on_the_results": {"notes": ["Within 1.5 eV of the Fermi level the density of states, per eV and atom and averaged over about 0.1 eV, is highest (1.35) at −1.45 eV. Within 1.5 eV of the Fermi level it is lowest (0.27) at +0.35 eV."]}, "run_times": {"this_property": ["Our DFT code, r²SCAN single point with density of states, 2 runs (12 atoms, 320 k-points, 1,568-point k-mesh for the density of states): 20 to 25 s each on 16 vCPUs (AMD EPYC).", "Of these, the runs added for the analysis of the shells (methods run: r²SCAN) used 6.7 vCPU-minutes.", "Of these, the runs added for the analysis of the Fermi level (methods run: r²SCAN) used 5.3 vCPU-minutes.", "A calculation may also rest on runs that weren't added for it."]}}